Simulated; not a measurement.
{"series": "The 180° wall on (10-10), the zigzag inversion boundary IDB*, in AlN alloyed with B, in arrangement 1", "what_changes": "the share of its Al that is replaced", "about": "These values are gathered from the members' own records, and the series may have further members that aren't given here. A pair of members is compared in the methods that have both. The methods disagree on it if two put it in opposite orders, each by more than any stated margin, and it's otherwise too close to tell if one is within that margin. Signs are counted likewise. A percentage is null where the mean size is within the margin. Agreement between methods doesn't show that they're right.", "quantities": [{"quantity": "the wall's energy, in mJ/m²", "methods_and_checks": ["Plane-wave PAW DFT at 0 K in the DFT code. The structures are r²SCAN+rVV10's, and the other methods are single points on those, scaled to their own lattices. No directly measured wall energy was found to check these against."], "members": [{"member": "4.6%", "r²SCAN+rVV10": 245.0, "r²SCAN": 232.0, "PBEsol": 242.0, "LDA": 256.0, "HSE06": 236.0}, {"member": "8.3%", "r²SCAN+rVV10": 244.0, "r²SCAN": 231.0, "PBEsol": 242.0, "LDA": 256.0, "HSE06": 234.0}, {"member": "13.0%", "r²SCAN+rVV10": 240.0, "r²SCAN": 225.0, "PBEsol": 244.0, "LDA": 261.0, "HSE06": 232.0}, {"member": "16.7%", "r²SCAN+rVV10": 256.0, "r²SCAN": 244.0, "PBEsol": 250.0, "LDA": 266.0, "HSE06": 246.0}, {"member": "20.4%", "r²SCAN+rVV10": 247.0, "r²SCAN": 234.0, "PBEsol": 240.0, "LDA": 256.0, "HSE06": 235.0}], "agreement": {"margin": 10.0, "all methods": {"on_each_member's_sign": {"agree": 5, "disagree": 0}, "on_each_pair's_order": {"agree": 0, "disagree": 0, "too_close_to_tell": 10}}, "r²SCAN against r²SCAN+rVV10": {"on_each_member's_sign": {"agree": 5, "disagree": 0}, "on_each_pair's_order": {"agree": 3, "disagree": 0, "too_close_to_tell": 7}, "mean_difference": -13.2, "mean_absolute_difference_as_percent_of_the_mean_size": 5.4, "mean_absolute_difference_in_changes_between_members_as_percent_of_their_mean_size": null}, "PBEsol against r²SCAN+rVV10": {"on_each_member's_sign": {"agree": 5, "disagree": 0}, "on_each_pair's_order": {"agree": 0, "disagree": 0, "too_close_to_tell": 10}, "mean_difference": -2.8, "mean_absolute_difference_as_percent_of_the_mean_size": 1.8, "mean_absolute_difference_in_changes_between_members_as_percent_of_their_mean_size": null}, "LDA against r²SCAN+rVV10": {"on_each_member's_sign": {"agree": 5, "disagree": 0}, "on_each_pair's_order": {"agree": 0, "disagree": 0, "too_close_to_tell": 10}, "mean_difference": 12.6, "mean_absolute_difference_as_percent_of_the_mean_size": 5.1, "mean_absolute_difference_in_changes_between_members_as_percent_of_their_mean_size": null}, "HSE06 against r²SCAN+rVV10": {"on_each_member's_sign": {"agree": 5, "disagree": 0}, "on_each_pair's_order": {"agree": 2, "disagree": 0, "too_close_to_tell": 8}, "mean_difference": -9.8, "mean_absolute_difference_as_percent_of_the_mean_size": 4.0, "mean_absolute_difference_in_changes_between_members_as_percent_of_their_mean_size": null}}}, {"quantity": "the mean barrier to one step of the wall, in mJ/m²", "methods_and_checks": ["Plane-wave PAW DFT at 0 K in the DFT code. The structures are r²SCAN+rVV10's, and the other methods are single points on those, scaled to their own lattices. These barriers are for a periodic cell, and none has been checked against a measurement. In AlN eight defects' effects on one changed by 100% of their mean size, on average, in a cell of twice the area. The wall was held flat, so that all the rows of atoms in one plane reverse together. A wall that moves row by row meets lower barriers."], "members": [{"member": "4.6%", "r²SCAN+rVV10": 532.0, "r²SCAN": 531.0, "PBEsol": 488.0, "LDA": 515.0, "HSE06": 526.0}, {"member": "8.3%", "r²SCAN+rVV10": 513.0, "r²SCAN": 511.0, "PBEsol": 471.0, "LDA": 497.0, "HSE06": 507.0}, {"member": "13.0%", "r²SCAN+rVV10": 501.0, "r²SCAN": 497.0, "PBEsol": 464.0, "LDA": 491.0, "HSE06": 494.0}, {"member": "16.7%", "r²SCAN+rVV10": 467.0, "r²SCAN": 461.0, "PBEsol": 445.0, "LDA": 474.0, "HSE06": 465.0}, {"member": "20.4%", "note": "Band 2 didn't fully converge, and the largest force at its top is 0.05 eV/Å.", "r²SCAN+rVV10": 443.0, "r²SCAN": 440.0, "PBEsol": 419.0, "LDA": 447.0, "HSE06": 441.0}], "agreement": {"margin": 10.0, "all methods": {"on_each_member's_sign": {"agree": 5, "disagree": 0}, "on_each_pair's_order": {"agree": 9, "disagree": 0, "too_close_to_tell": 1}}, "r²SCAN against r²SCAN+rVV10": {"on_each_member's_sign": {"agree": 5, "disagree": 0}, "on_each_pair's_order": {"agree": 10, "disagree": 0}, "mean_difference": -3.2, "mean_absolute_difference_as_percent_of_the_mean_size": 0.7, "mean_absolute_difference_in_changes_between_members_as_percent_of_their_mean_size": 5.4}, "PBEsol against r²SCAN+rVV10": {"on_each_member's_sign": {"agree": 5, "disagree": 0}, "on_each_pair's_order": {"agree": 9, "disagree": 0, "too_close_to_tell": 1}, "mean_difference": -33.8, "mean_absolute_difference_as_percent_of_the_mean_size": 6.9, "mean_absolute_difference_in_changes_between_members_as_percent_of_their_mean_size": 27.7}, "LDA against r²SCAN+rVV10": {"on_each_member's_sign": {"agree": 5, "disagree": 0}, "on_each_pair's_order": {"agree": 9, "disagree": 0, "too_close_to_tell": 1}, "mean_difference": -6.4, "mean_absolute_difference_as_percent_of_the_mean_size": 2.2, "mean_absolute_difference_in_changes_between_members_as_percent_of_their_mean_size": 30.4}, "HSE06 against r²SCAN+rVV10": {"on_each_member's_sign": {"agree": 5, "disagree": 0}, "on_each_pair's_order": {"agree": 10, "disagree": 0}, "mean_difference": -4.6, "mean_absolute_difference_as_percent_of_the_mean_size": 0.9, "mean_absolute_difference_in_changes_between_members_as_percent_of_their_mean_size": 6.2}}}]}